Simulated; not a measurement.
{"series": "Adsorption of the compounds MCl5 on Si₀.₅Ge₀.₅(100)-(2×1), with one H on each dimer atom", "what_changes": "the central atom M", "about": "These values are gathered from the members' own records, and the series may have further members that aren't given here. A pair of members is compared in the methods that have both. The methods disagree on it if two put it in opposite orders, each by more than any stated margin, and it's otherwise too close to tell if one is within that margin. Signs are counted likewise. A percentage is null where the mean size is within the margin. Agreement between methods doesn't show that they're right.", "quantities": [{"quantity": "adsorption energy, in eV", "methods_and_checks": ["Plane-wave PAW DFT, with one adsorbate in a periodic slab's cell. A learned potential proposed the poses, r²SCAN+rVV10 relaxed the best, and the other functionals took its lowest structure, which they relaxed again on metals and left as it was elsewhere, so another form may be lower in them. Each value is for the lowest structure found in which the adsorbate stays whole, counted from the clean slab and the free adsorbate, and is negative for binding. A member that reacted in every start, or in effect in its lowest structure, is missing. Reactions weren't searched for and no barrier was calculated, so a member with no remark on a lower product may be only metastable too. Members can also differ in their cell, as each one's coverage shows, and unlike surfaces in their slab's thickness and in how fully they're ended."], "members": [{"member": "NbCl5", "note": "0.8 per nm²; Nb bonded to the surface's H at 2.01 Å; its class is unchecked against measurements", "r²SCAN+rVV10": -0.78, "rev-vdW-DF2": -0.74, "RPBE-D3": -0.74, "HSE06-D3": -1.02, "ωB97M-V": -0.86}, {"member": "MoCl5", "note": "0.8 per nm²; Mo bonded to the surface's Ge at 2.63 Å, with 1 Ge–Si bond of the slab opened, in effect an addition, in which a Ge–Si bond has opened and an H of the slab has moved to another atom; its class is unchecked against measurements", "r²SCAN+rVV10": -0.85, "rev-vdW-DF2": -0.79, "RPBE-D3": -0.76, "HSE06-D3": -1.24, "ωB97M-V": -1.21}, {"member": "TaCl5", "note": "0.8 per nm²; Ta bonded to the surface's H at 1.99 Å; its class is unchecked against measurements", "r²SCAN+rVV10": -0.81, "rev-vdW-DF2": -0.76, "RPBE-D3": -0.79, "HSE06-D3": -1.06, "ωB97M-V": -0.89}, {"member": "WCl5", "note": "0.8 per nm²; W bonded to the surface's H at 1.90 Å; its class is unchecked against measurements", "r²SCAN+rVV10": -0.88, "rev-vdW-DF2": -0.84, "RPBE-D3": -0.9, "HSE06-D3": -1.17, "ωB97M-V": -0.94}], "agreement": {"margin": 0.05, "all methods": {"on_each_member's_sign": {"agree": 4, "disagree": 0}, "on_each_pair's_order": {"agree": 1, "disagree": 1, "too_close_to_tell": 4}}, "rev-vdW-DF2 against r²SCAN+rVV10": {"on_each_member's_sign": {"agree": 4, "disagree": 0}, "on_each_pair's_order": {"agree": 2, "disagree": 0, "too_close_to_tell": 4}, "mean_difference": 0.0475, "mean_absolute_difference_as_percent_of_the_mean_size": 5.7, "mean_absolute_difference_in_changes_between_members_as_percent_of_their_mean_size": 20.6}, "RPBE-D3 against r²SCAN+rVV10": {"on_each_member's_sign": {"agree": 4, "disagree": 0}, "on_each_pair's_order": {"agree": 2, "disagree": 0, "too_close_to_tell": 4}, "mean_difference": 0.0325, "mean_absolute_difference_as_percent_of_the_mean_size": 5.1, "mean_absolute_difference_in_changes_between_members_as_percent_of_their_mean_size": 102.9}, "HSE06-D3 against r²SCAN+rVV10": {"on_each_member's_sign": {"agree": 4, "disagree": 0}, "on_each_pair's_order": {"agree": 3, "disagree": 0, "too_close_to_tell": 3}, "mean_difference": -0.292, "mean_absolute_difference_as_percent_of_the_mean_size": 35.2, "mean_absolute_difference_in_changes_between_members_as_percent_of_their_mean_size": 144.1}, "ωB97M-V against r²SCAN+rVV10": {"on_each_member's_sign": {"agree": 4, "disagree": 0}, "on_each_pair's_order": {"agree": 2, "disagree": 0, "too_close_to_tell": 4}, "mean_difference": -0.145, "mean_absolute_difference_as_percent_of_the_mean_size": 17.5, "mean_absolute_difference_in_changes_between_members_as_percent_of_their_mean_size": 264.7}}}]}